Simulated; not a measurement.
{"material": "Pnma Ni₂Si(101) on P6₃/mmc BN(0001)", "family": "metals on semiconductors and insulators", "design": {"substrate": "BN", "film": "Ni2Si", "fit": 1}, "method": "One abrupt interface between two stoichiometric slabs in vacuum, at 0 K, with the film strained to the substrate. Indices are on the axes of each space group's standard setting. Each crystal was relaxed beforehand in r²SCAN+rVV10 in VASP. The learned potential PET-MAD ranked its faces and endings, and with D3 chose the arrangement, and but for magnetic metals and some other magnets set the film's thinning and inner displacements and each slab's far face, which DFT holds as they are. r²SCAN+rVV10 in our DFT code (PAW, 480 eV, dipole correction) relaxed up to 6 Å on each side of the interface, and the same atoms of each slab alone, for up to three pairs of endings. The values are those of the pair with the highest work of separation less the cost of its two cuts, which is the potential's less what the bare slabs gain in DFT. Band edges are those of the unstrained bulk crystals in HSE06, plus any spin–orbit shift from r²SCAN in VASP, lined up by the atoms' potentials in each slab's middle, and followed to the interface along any field there.", "check_against_measurements": {"summary": "The barriers were compared with published measurements on 249 pairs, whatever face was measured and with a pair's two barriers related by its measured gap, and were 0.45 eV off for electrons and 0.53 for holes (root mean square), with the largest misses on wide gaps. Their differences between two substrates under one metal beat predicting none, though for electrons only narrowly without the gaps of over 5 eV, but those between two metals on one substrate didn't: they were 0.44 eV off against 0.38, though 70% of those measured at 0.2 eV or more had the right sign. The works were compared with those of 62 pairs, mostly from liquid drops on ceramics or glass and then raised by 28% (the median by which the solid metals' calculated surface energies exceed their liquids' measured surface tensions), and were 0.76 J/m² too high on average, most of all on nitrides, SiC and diamond, and their differences were worse than predicting none (1.04 against 0.54 J/m²). The dipole is unchecked. Where two metals' barriers were calculated to differ by 0.65 eV or more, the measured difference was typically a third of that, so a ranking of metals is the calculation's, and may not hold in real contacts. The 25 electron barriers that were calculated at 0.6 eV or less, with 1.5 eV or more for holes, were 0.5 eV too low on average. About a fifth of the library was added after this comparison: most of its magnets, ordered alloys and semimetals, every crystal of over 24 atoms, and those with Pr, Nd or a noble gas. Eleven electron barriers with those metals, seven of them Cr's, were then 0.77 eV off, or 0.43 without Cr on BN, which was 2.2 eV too low. Three more were stopped unfinished.", "properties": {"electron barrier": {"bar": "missed, with an error in a change of substrate of 0.63 eV, against a bar of 0.40 and 1.31 for predicting no change", "least_change_taken_as_resolved": "0.65 eV"}, "hole barrier": {"bar": "missed, with an error in a change of substrate of 0.80 eV, against a bar of 0.40 and 1.71 for predicting no change", "least_change_taken_as_resolved": "0.8 eV"}}, "failed": {"a barrier's change between two metals on one substrate": "an error of 0.44 eV, against a bar of 0.40 and 0.38 for predicting no change", "work of separation": "an error in a change of 1.04 J/m², against a bar of 0.45 and 0.54 for predicting no change"}}, "known_limit": "Against measurements of liquid metals on crystals with a gap, this method's works of separation did worse than predicting no change. They are those of ideal, clean faces, and can be many times the measured ones, above all on diamond, SiC and nitrides.", "warnings": ["Nothing tests how far the two crystals would react in time, or whether this interface could be grown. Other faces, endings or oxygen contents can give very different values."], "substrate": {"formula": "BN", "space_group": "P6_3/mmc", "lattice_lengths_A": [2.502, 2.502, 6.471], "face": "(0001)", "cells_in_the_ending": 1, "outer_planes_before_relaxing": "BN, BN at 3.2 Å", "on_the_relaxed_bare_face": "each element's outermost atom lies at a depth of 0.0 Å for B and 0.0 Å for N", "hse06_gap_eV": 5.52, "r2scan_rvv10_gap_without_spin_orbit_coupling_eV": 4.72, "spin_orbit_coupling_included": false, "bare_ionisation_energy_eV": 6.58, "bare_electron_affinity_eV": 1.07}, "film": {"formula": "Ni2Si", "space_group": "Pnma", "lattice_lengths_A": [4.913, 3.698, 6.996], "face": "(101)", "cells_in_the_ending": 1, "outer_planes_before_relaxing": "NiSi, Ni₂ at 0.5 Å, NiSi at 1.0 Å, NiSi at 2.1 Å", "on_the_relaxed_bare_face": "each element's outermost atom lies at a depth of 0.0 Å for Ni and 0.2 Å for Si", "note": "The lattice lengths are the unstrained crystal's, and the bare levels the strained film's.", "bare_work_function_eV": 4.94}, "fit": "2 cells of Ni₂Si(101) on 12 of BN(0001), with [010] along [1-210], in 65.1 Å² and 216 atoms; the film is strained by +1.5% and +1.4% in the plane and −1.6% along its normal", "values": {"electron_barrier_eV": 2.53, "hole_barrier_eV": 2.99, "work_of_separation_J_per_m2": 0.51, "shortest_distance_across_A": 2.31, "interface_dipole_eV": 1.34}, "standard_errors": {}, "definitions": {"electron_barrier_eV": "The substrate's conduction edge less the Fermi level.", "hole_barrier_eV": "The Fermi level less the substrate's valence edge.", "work_of_separation_J_per_m2": "The energy to part the interface into two relaxed slabs, with the film still strained.", "shortest_distance_across_A": "The shortest distance between an atom of the substrate and one of the film.", "interface_dipole_eV": "How far joining raises the film's levels against the substrate's, from where a common vacuum level puts them."}, "search": ["the learned potential PET-MAD, with D3's dispersion, relaxed 48 placings of 3 pairs of endings, and has a work of separation of 0.62 J/m² for this one", "BN ends, before relaxing and in one cell of its face, in BN, BN at 3.2 Å", "Ni₂Si ends, before relaxing and in one cell of its face, in NiSi, Ni₂ at 0.5 Å, NiSi at 1.0 Å, NiSi at 2.1 Å"], "other_endings": ["in the same DFT with Ni₂Si ending in NiSi, Ni₂Si at 0.7 Å, Ni at 1.2 Å, NiSi at 2.2 Å, which ranks 0.11 J/m² behind: electron barrier 3.15 eV, hole barrier 2.37 eV, dipole +0.77 eV and work of separation 0.42 J/m², with a bare work function of 4.98 eV for Ni₂Si and Si–N nearest across (its joined cell's furthest atom, of Si, moved 0.32 Å)", "in the same DFT with Ni₂Si ending in Ni₂Si, NiSi at 0.8 Å, NiSi at 1.8 Å, Ni₂Si at 2.4 Å, which ranks 0.28 J/m² behind: electron barrier 2.77 eV, hole barrier 2.75 eV, dipole +0.82 eV and work of separation 0.41 J/m², with a bare work function of 4.66 eV for Ni₂Si and Ni–N nearest across (its joined cell's furthest atom, of Ni, moved 0.47 Å)"], "bonding": "shortest distance across 2.31 Å (Ni–N, the film's atom first); contacts within 1.17 times their covalent radii and 0.7 Å of both atoms' shortest: none", "structure": {"cell_A": [[-3.753, -6.501, 0.0], [7.507, -4.334, 0.0], [0.0, 0.0, 43.2]], "symbols": "B N B N B N B N B N B N B N B N B N B N B N B N B N B N B N B N B N B N B N B N B N B N B N B N B N B N B N B N B N B N B N B N B N B N B N B N B N B N B N B N B N B N B N B N B N B N B N B N B N B N B N B N B N B N B N B N B N B N B N B N B N B N B N B N B N B N B N B N B N B N B N B N Ni Si Ni Ni Ni Si Si Ni Ni Ni Si Ni Ni Si Ni Ni Ni Si Si Ni Ni Ni Si Ni Ni Si Ni Ni Ni Si Si Ni Ni Ni Si Ni Ni Si Ni Ni Ni Si Si Ni Ni Ni Si Ni Ni Si Ni Ni Ni Si Si Ni Ni Ni Si Ni Ni Si Ni Ni Ni Si Si Ni Ni Ni Si Ni", "substrate_atoms": 144, "positions_from_the_learned_potential_A": [[-1.23, -5.06, 6.82], [0.02, -5.78, 6.82], [-0.01, -5.79, 10.14], [-1.26, -5.07, 10.14], [-1.25, -5.06, 13.51], [-0.0, -5.78, 13.51], [-0.0, -5.78, 16.75], [-1.25, -5.06, 16.75], [-1.24, -5.07, 20.1], [0.01, -5.79, 20.08], [0.0, -5.79, 23.41], [-1.25, -5.07, 23.54], [5.02, -7.22, 6.82], [-1.23, -3.61, 6.82], [-1.26, -3.62, 10.14], [4.99, -7.23, 10.14], [5.0, -7.22, 13.51], [-1.25, -3.61, 13.51], [-1.25, -3.61, 16.75], [5.0, -7.22, 16.75], [5.02, -7.23, 20.09], [-1.24, -3.62, 20.09], [-1.25, -3.62, 23.53], [5.0, -7.23, 23.41], [2.52, -7.22, 6.82], [3.77, -7.95, 6.82], [3.74, -7.96, 10.14], [2.49, -7.23, 10.14], [2.5, -7.22, 13.51], [3.75, -7.95, 13.51], [3.75, -7.95, 16.75], [2.5, -7.22, 16.75], [2.51, -7.23, 20.08], [3.76, -7.96, 20.09], [3.75, -7.93, 23.51], [2.5, -7.23, 23.33], [1.27, -5.06, 6.82], [2.52, -5.78, 6.82], [2.49, -5.79, 10.14], [1.24, -5.07, 10.14], [1.25, -5.06, 13.51], [2.5, -5.78, 13.51], [2.5, -5.78, 16.75], [1.25, -5.06, 16.75], [1.26, -5.07, 20.08], [2.51, -5.79, 20.07], [2.5, -5.79, 23.28], [1.25, -5.06, 23.27], [0.02, -2.89, 6.82], [1.27, -3.61, 6.82], [1.24, -3.62, 10.14], [-0.01, -2.9, 10.14], [-0.0, -2.89, 13.51], [1.25, -3.61, 13.51], [1.25, -3.61, 16.75], [-0.0, -2.89, 16.75], [0.01, -2.9, 20.1], [1.26, -3.62, 20.08], [1.25, -3.62, 23.41], [0.0, -2.91, 23.55], [6.27, -5.06, 6.82], [0.02, -1.44, 6.82], [-0.01, -1.45, 10.14], [6.25, -5.07, 10.14], [6.26, -5.06, 13.51], [-0.0, -1.44, 13.51], [-0.0, -1.44, 16.75], [6.26, -5.06, 16.75], [6.27, -5.07, 20.1], [0.01, -1.45, 20.11], [-0.0, -1.48, 23.83], [6.23, -5.07, 23.76], [3.77, -5.06, 6.82], [5.02, -5.78, 6.82], [5.0, -5.79, 10.14], [3.74, -5.07, 10.14], [3.75, -5.06, 13.51], [5.0, -5.78, 13.51], [5.0, -5.78, 16.75], [3.75, -5.06, 16.75], [3.76, -5.07, 20.08], [5.01, -5.79, 20.09], [4.98, -5.79, 23.5], [3.75, -5.07, 23.32], [2.52, -2.89, 6.82], [3.77, -3.61, 6.82], [3.74, -3.62, 10.14], [2.49, -2.9, 10.14], [2.5, -2.89, 13.51], [3.75, -3.61, 13.51], [3.75, -3.61, 16.75], [2.5, -2.89, 16.75], [2.51, -2.9, 20.09], [3.77, -3.62, 20.08], [3.75, -3.62, 23.37], [2.5, -2.9, 23.38], [-2.49, -7.22, 6.82], [-1.23, -7.95, 6.82], [2.49, -1.45, 10.14], [1.24, -0.73, 10.14], [1.25, -0.72, 13.51], [-1.25, -7.95, 13.51], [-1.25, -7.95, 16.75], [1.25, -0.72, 16.75], [1.26, -0.73, 20.1], [2.51, -1.45, 20.1], [2.52, -1.46, 23.53], [1.27, -0.75, 23.83], [3.77, -9.39, 6.82], [-2.49, -5.78, 6.82], [-2.51, -5.79, 10.14], [3.74, -9.4, 10.14], [3.75, -9.39, 13.51], [-2.5, -5.78, 13.51], [-2.5, -5.78, 16.75], [3.75, -9.39, 16.75], [3.76, -9.4, 20.1], [-2.49, -5.79, 20.11], [-2.48, -5.78, 23.84], [3.75, -9.38, 23.76], [1.27, -9.39, 6.82], [2.52, -10.11, 6.82], [6.25, -3.62, 10.14], [4.99, -2.9, 10.14], [5.0, -2.89, 13.51], [2.5, -10.11, 13.51], [2.5, -10.11, 16.75], [5.0, -2.89, 16.75], [5.02, -2.9, 20.09], [6.27, -3.62, 20.1], [6.23, -3.61, 23.69], [5.01, -2.9, 23.43], [0.02, -7.22, 6.82], [1.27, -7.95, 6.82], [1.24, -7.96, 10.14], [-0.01, -7.23, 10.14], [-0.0, -7.22, 13.51], [1.25, -7.95, 13.51], [1.25, -7.95, 16.75], [-0.0, -7.22, 16.75], [0.01, -7.23, 20.09], [1.26, -7.96, 20.08], [1.25, -7.95, 23.37], [-0.0, -7.23, 23.38], [3.32, -6.25, 36.38], [-1.78, -5.47, 36.14], [0.24, -4.47, 36.0], [1.0, -7.08, 36.07], [5.54, -7.53, 35.76], [3.25, -8.38, 35.69], [1.91, -5.44, 34.78], [-0.49, -6.22, 34.31], [3.96, -6.62, 34.07], [4.66, -9.2, 34.01], [-0.72, -3.92, 33.87], [1.57, -7.41, 33.54], [1.02, -4.92, 32.69], [3.25, -8.39, 32.38], [5.37, -7.45, 32.2], [-1.38, -5.71, 32.12], [3.09, -6.12, 31.8], [0.66, -6.88, 31.52], [-0.54, -4.03, 30.78], [4.51, -9.13, 30.49], [1.45, -5.18, 30.18], [2.26, -7.81, 30.12], [4.4, -6.88, 29.97], [-0.96, -5.95, 29.57], [-1.46, -3.5, 28.73], [0.82, -6.94, 28.52], [2.98, -6.06, 28.37], [3.73, -8.63, 28.21], [0.55, -4.65, 27.98], [-1.83, -5.48, 27.42], [4.5, -6.93, 26.7], [2.11, -7.7, 26.65], [-0.96, -3.78, 26.18], [-0.06, -6.46, 26.35], [1.93, -5.45, 26.31], [4.13, -9.09, 25.8], [5.2, -3.0, 36.38], [0.1, -2.22, 36.14], [2.11, -1.22, 36.0], [2.87, -3.83, 36.07], [7.41, -4.28, 35.76], [5.13, -5.13, 35.69], [3.79, -2.19, 34.78], [1.39, -2.97, 34.31], [5.84, -3.37, 34.07], [6.54, -5.95, 34.01], [1.16, -0.67, 33.87], [3.44, -4.16, 33.54], [2.89, -1.67, 32.69], [5.13, -5.13, 32.38], [7.25, -4.2, 32.2], [0.49, -2.46, 32.12], [4.96, -2.87, 31.8], [2.54, -3.63, 31.52], [1.31, -0.76, 30.75], [6.4, -5.86, 30.49], [3.29, -1.9, 30.22], [4.13, -4.57, 30.12], [6.26, -3.62, 29.94], [0.92, -2.71, 29.57], [0.4, -0.24, 28.66], [2.67, -3.74, 28.52], [4.75, -2.75, 28.45], [5.58, -5.42, 28.21], [2.43, -1.41, 28.01], [0.07, -2.18, 27.42], [6.18, -3.57, 26.88], [3.97, -4.48, 26.65], [1.23, -0.71, 25.95], [1.81, -3.22, 26.35], [3.82, -2.21, 26.35], [6.18, -5.54, 25.8]], "relaxed_positions_A": [[-1.23, -5.06, 6.82], [0.02, -5.78, 6.82], [-0.01, -5.79, 10.14], [-1.26, -5.07, 10.14], [-1.25, -5.06, 13.51], [0.0, -5.78, 13.51], [0.0, -5.78, 16.75], [-1.25, -5.06, 16.75], [-1.23, -5.07, 20.03], [0.02, -5.79, 20.01], [0.04, -5.81, 23.21], [-1.21, -5.09, 23.3], [5.02, -7.22, 6.82], [-1.23, -3.61, 6.82], [-1.26, -3.62, 10.14], [4.99, -7.23, 10.14], [5.0, -7.22, 13.51], [-1.25, -3.61, 13.51], [-1.25, -3.61, 16.75], [5.0, -7.22, 16.75], [5.03, -7.23, 20.03], [-1.23, -3.62, 20.03], [-1.21, -3.64, 23.3], [5.05, -7.25, 23.25], [2.52, -7.22, 6.82], [3.77, -7.95, 6.82], [3.74, -7.96, 10.14], [2.49, -7.23, 10.14], [2.5, -7.22, 13.51], [3.75, -7.95, 13.51], [3.75, -7.95, 16.75], [2.5, -7.22, 16.75], [2.52, -7.23, 20.01], [3.77, -7.96, 20.03], [3.79, -7.96, 23.37], [2.55, -7.26, 23.21], [1.27, -5.06, 6.82], [2.52, -5.78, 6.82], [2.49, -5.79, 10.14], [1.24, -5.07, 10.14], [1.25, -5.06, 13.51], [2.5, -5.78, 13.51], [2.5, -5.78, 16.75], [1.25, -5.06, 16.75], [1.27, -5.07, 20.0], [2.52, -5.79, 20.0], [2.55, -5.81, 23.16], [1.29, -5.09, 23.13], [0.02, -2.89, 6.82], [1.27, -3.61, 6.82], [1.24, -3.62, 10.14], [-0.01, -2.9, 10.14], [0.0, -2.89, 13.51], [1.25, -3.61, 13.51], [1.25, -3.61, 16.75], [0.0, -2.89, 16.75], [0.02, -2.9, 20.03], [1.27, -3.62, 20.01], [1.3, -3.64, 23.21], [0.04, -2.92, 23.3], [6.27, -5.06, 6.82], [0.02, -1.44, 6.82], [-0.01, -1.45, 10.14], [6.25, -5.07, 10.14], [6.26, -5.06, 13.51], [0.0, -1.44, 13.51], [0.0, -1.44, 16.75], [6.26, -5.06, 16.75], [6.28, -5.07, 20.04], [0.02, -1.45, 20.04], [0.05, -1.49, 23.52], [6.28, -5.1, 23.63], [3.77, -5.06, 6.82], [5.02, -5.78, 6.82], [5.0, -5.79, 10.14], [3.74, -5.07, 10.14], [3.75, -5.06, 13.51], [5.0, -5.78, 13.51], [5.0, -5.78, 16.75], [3.75, -5.06, 16.75], [3.77, -5.07, 20.01], [5.03, -5.79, 20.03], [5.03, -5.82, 23.37], [3.8, -5.09, 23.21], [2.52, -2.89, 6.82], [3.77, -3.61, 6.82], [3.74, -3.62, 10.14], [2.49, -2.9, 10.14], [2.5, -2.89, 13.51], [3.75, -3.61, 13.51], [3.75, -3.61, 16.75], [2.5, -2.89, 16.75], [2.52, -2.9, 20.01], [3.77, -3.62, 20.01], [3.8, -3.64, 23.25], [2.55, -2.92, 23.2], [-2.49, -7.22, 6.82], [-1.23, -7.95, 6.82], [2.49, -1.45, 10.14], [1.24, -0.73, 10.14], [1.25, -0.72, 13.51], [-1.25, -7.95, 13.51], [-1.25, -7.95, 16.75], [1.25, -0.72, 16.75], [1.27, -0.73, 20.03], [2.52, -1.45, 20.02], [2.55, -1.48, 23.3], [1.3, -0.75, 23.49], [3.77, -9.39, 6.82], [-2.49, -5.78, 6.82], [-2.51, -5.79, 10.14], [3.74, -9.4, 10.14], [3.75, -9.39, 13.51], [-2.5, -5.78, 13.51], [-2.5, -5.78, 16.75], [3.75, -9.39, 16.75], [3.77, -9.4, 20.04], [-2.48, -5.79, 20.04], [-2.44, -5.8, 23.51], [3.8, -9.4, 23.63], [1.27, -9.39, 6.82], [2.52, -10.11, 6.82], [6.25, -3.62, 10.14], [4.99, -2.9, 10.14], [5.0, -2.89, 13.51], [2.5, -10.11, 13.51], [2.5, -10.11, 16.75], [5.0, -2.89, 16.75], [5.02, -2.9, 20.02], [6.28, -3.62, 20.04], [6.28, -3.63, 23.57], [5.05, -2.92, 23.33], [0.02, -7.22, 6.82], [1.27, -7.95, 6.82], [1.24, -7.96, 10.14], [-0.01, -7.23, 10.14], [0.0, -7.22, 13.51], [1.25, -7.95, 13.51], [1.25, -7.95, 16.75], [0.0, -7.22, 16.75], [0.02, -7.23, 20.01], [1.27, -7.96, 20.01], [1.3, -7.98, 23.25], [0.04, -7.26, 23.2], [3.33, -6.26, 36.53], [-1.77, -5.48, 36.28], [0.25, -4.48, 36.14], [1.01, -7.09, 36.21], [5.55, -7.54, 35.91], [3.26, -8.39, 35.84], [1.93, -5.45, 34.92], [-0.47, -6.23, 34.46], [3.97, -6.63, 34.21], [4.68, -9.21, 34.15], [-0.71, -3.93, 34.01], [1.58, -7.42, 33.69], [1.03, -4.93, 32.83], [3.26, -8.39, 32.52], [5.38, -7.45, 32.34], [-1.37, -5.72, 32.27], [3.1, -6.13, 31.95], [0.67, -6.89, 31.67], [-0.56, -4.02, 30.9], [4.48, -9.1, 30.62], [1.44, -5.17, 30.32], [2.24, -7.8, 30.23], [4.34, -6.85, 30.01], [-0.97, -5.95, 29.7], [-1.46, -3.5, 28.89], [0.81, -6.95, 28.63], [2.94, -6.04, 28.41], [3.68, -8.62, 28.28], [0.58, -4.67, 28.07], [-1.89, -5.43, 27.57], [4.41, -6.89, 26.71], [2.02, -7.66, 26.71], [-0.98, -3.78, 26.35], [-0.14, -6.43, 26.46], [1.87, -5.42, 26.29], [4.13, -9.02, 25.88], [5.21, -3.01, 36.53], [0.11, -2.23, 36.28], [2.13, -1.23, 36.14], [2.89, -3.84, 36.21], [7.43, -4.29, 35.91], [5.14, -5.14, 35.84], [3.8, -2.2, 34.92], [1.4, -2.98, 34.46], [5.85, -3.38, 34.21], [6.55, -5.96, 34.15], [1.17, -0.68, 34.01], [3.46, -4.17, 33.69], [2.91, -1.68, 32.83], [5.14, -5.14, 32.52], [7.26, -4.2, 32.34], [0.51, -2.47, 32.27], [4.98, -2.88, 31.95], [2.55, -3.64, 31.67], [1.3, -0.76, 30.88], [6.36, -5.84, 30.62], [3.3, -1.91, 30.34], [4.11, -4.55, 30.23], [6.23, -3.6, 30.0], [0.91, -2.7, 29.7], [0.42, -0.25, 28.84], [2.67, -3.73, 28.63], [4.77, -2.76, 28.46], [5.54, -5.39, 28.28], [2.49, -1.44, 28.1], [-0.0, -2.16, 27.57], [6.16, -3.57, 26.83], [3.88, -4.44, 26.71], [1.05, -0.61, 26.3], [1.74, -3.18, 26.46], [3.77, -2.18, 26.33], [6.12, -5.58, 25.88]], "largest_force_eV_per_A": 0.028}, "run_times": ["structure search with the learned potential PET-MAD and D3 (216 atoms): 1,440 s on 16 vCPUs (AMD EPYC).", "r²SCAN+rVV10 potentials and edges of a bulk crystal in our DFT code (4 atoms): 3 s on 16 vCPUs (AMD EPYC).", "HSE06 band edges of a bulk crystal in our DFT code (4 atoms): 4 s on 16 vCPUs (AMD EPYC).", "r²SCAN+rVV10 relaxation of a slab in our DFT code, 7 runs (72 to 216 atoms): 31 to 479 s each on 16 vCPUs (AMD EPYC).", "r²SCAN+rVV10 single point of a slab in our DFT code, 7 runs (72 to 216 atoms): 40 to 454 s each on 16 vCPUs (AMD EPYC)."]}